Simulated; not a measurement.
{"film": "amorphous In–Ga–Zn oxide (In:Ga:Zn = 3:1:2)", "defect": "an oxygen vacancy", "series": "Oxygen vacancies in amorphous In–Ga–Zn oxide (In:Ga:Zn = 3:1:2), from site to site", "method": "Plane-wave PAW DFT in our DFT code, at the one k-point (¼, ¼, ¼) and at the film's own fixed lattice. r²SCAN found the structures, with the middle of a smooth cutoff at 330 eV in the searches and then at 540 eV. HSE06, DD-PBE0 and HISS are single points at those structures, at 510 eV. DD-PBE0 has 1/ε∞ = 0.26 of exact exchange, by the film's calculated ε∞, and HISS is a double range-separated hybrid. An even number of electrons was relaxed without spin, and then tested for a lower magnetic state in r²SCAN, but in the hybrids only at saddles with a narrow gap. \"HSE06, relaxed\" is no single point, but has each structure converged again in HSE06. At each charge DFT relaxed starting structures about the site, and for a full shell that stayed there a learned potential proposed more. The lowest form at the site was taken, which needn't be the lowest in the cell. Where hops were searched, it then settled, step by step, into any lower minimum that it reaches with its electrons kept, either over less than 0.2 eV or, if that minimum is no hop away, by a way no higher than its lowest hop. Values are for the settled form unless they say otherwise. A vacancy lies at that O site of the perfect film which is left over when all O are matched to those by the least movement, so it can move while trapped electrons stay on some of the same metals. An ionised one often settles at another site, and its main level then includes that move. Annealing, which wasn't done, would let an ionised one find lower sites and the glass close up further about it, and so raise its levels. A hop moves an O or H by over 1.5 Å to another site, or changes what an H is bonded to. It keeps any trapped electrons at every minimum and saddle on its way, and in r²SCAN has a barrier back of at least 0.15 eV. Its barrier is r²SCAN's highest saddle over the start, with no zero-point energy or correction for images. Where it has several, those within 0.1 eV of that one were tested too, and some lower ones, as where its prefactor is large. Its rate adds the waiting time over any of them that lengthens the wait by a quarter or more in some method. An untested one may still be the slowest. A rate is along that one way, and counts no time in any minimum but the start. A hop's end may fall further. A single hop may be undone, so these aren't the activation energies of diffusion. Climbing-image nudged elastic bands (NEBs) ran towards the likeliest neighbouring minima. A saddle was sought at each hump, and any that converged was relaxed down both sides, until saddles, or NEBs with no hump, joined the two ends, or a few rounds had run. The lowest hops found are given, with each sort of end in turn. Rates are from harmonic transition-state theory with quantum modes and no thermal expansion, times Skodje and Truhlar's tunnelling factor for a parabolic barrier. A prefactor is one saddle's rate divided by exp(−barrier/kT), so it includes the zero-point energy, which the barrier leaves out. Every method's rate has r²SCAN's prefactor, in which any other mode within 15 cm⁻¹ of zero counts as 15. The modes are the whole cell's, at the lower cutoff. Structures and charges are r²SCAN's. In, Ga and Zn count as bonded to O within 2.65, 2.35 and 2.5 Å, and to H within 2.45, 2.2 and 2.25. A bond to O is broken or made if it passes that by 0.15 Å on both sides. Coordinates are in Å from the O, the vacant site, the H or the middle of two H.", "film's_making": "The film is modelled by 7 cubic, periodic and stoichiometric cells of 168 atoms, with no surface and no hydrogen of their own. A learned potential cooled each from a melt, at 10 K/ps from 1,900 to 700 K, at no pressure. 1 more of this film's cells was dropped for beginning to crystallise. r²SCAN relaxed the cells to zero pressure, though a cube keeps a shear stress of about 1 GPa, and aged them: it put a vacancy (neutral, and +2) or a proton at each O, or a hydride beside each metal atom, relaxed, undid that and relaxed again, and kept any form that was over 0.04 eV lower with no O–O or metal–metal bond. A wider search can still find lower ones. A sputtered or ALD film isn't made so, and its structure may differ.", "known_errors": "At 34 sites r²SCAN's search was repeated with twice the effort and another seed. Of their 50 lowest barriers, 37 stayed within 0.05 eV. The rest moved by a median of 24%, and three several-fold, mostly as the defect began in another form. At the full cutoff and with opposite finite differences, 12 hops' r²SCAN prefactors moved by 0.08 of a decade (root mean square; 20%), but the harmonic approximation itself wasn't tested. Converged again in cells eight times as large, in r²SCAN at the lower cutoff, 61 barriers moved by 0.10 eV (root mean square; 12% of their mean), and most where the defect rearranges the film widely. Nine more had saddles whose filled level lay over r²SCAN's conduction edge or within 0.3 eV of it, and at least four of those ionised. Even with their electrons kept at the defect, the nine fell by 25% on average (17% in HSE06 at those structures), and two by over 75%. At the same structures, 31 r²SCAN barriers differed in VASP by 0.05 eV (root mean square; 6%). Against the RPA at the same structures, 36 barriers of defects with H were on average 12% lower in r²SCAN, and 7 to 8% in HSE06 and DD-PBE0, while HISS's scattered by 12%. For 24 of bare vacancies, the root mean square difference was 5% in HSE06 and DD-PBE0, 10% in r²SCAN and 14% in HISS. ", "lab_check": "We found no measured barrier or rate that is known to be this defect's, so these values are unchecked. Models of films' anneals and transistors' drift that were built on like calculations have missed their tests against measurements.", "cell": {"atoms": "In36 Ga12 Zn24 O96", "side_Å": 13.01, "film's_density_g/cm³": 6.19}, "site": "cell 5, site 165 (InGaZn2), an O that was chosen at random, apart from its cell's others", "charges": [{"charge": "+2", "start": {"vacant_O_site_in_the_perfect_film": {"its_metals_(and_how_many_O_each_has)": "Ga at 1.86 Å (4 O), Zn at 1.98 Å (4 O), In at 2.12 Å (5 O), Zn at 2.42 Å (5 O)", "Bader_charge_e": -1.3, "electron's_potential_energy_over_the_mean_at_O_eV": -0.4}}, "search": "12 relaxations at neighbouring places, 30 NEBs and 30 saddles", "hops": [{"hop": "the vacancy moves", "saddles_on_the_way": 2, "at_the_highest": "a rearrangement on the way", "film's_change": {"furthest_move": "O by 2.18 Å", "move_over_0.5_Å": "7 O, 3 Zn and 3 In", "bonds_broken": "6 In–O and 4 Zn–O", "bonds_made": "3 In–O and 4 Zn–O"}, "saddle": {"its_unstable_mode_moves_most": "O", "moving_O's_metals": "Zn at 1.84 Å (4 O), In at 1.98 Å (4 O)", "atoms_within_3.5_Å_of_the_moving_O_xyz": "O 0.00 0.00 0.00; Zn 0.29 1.38 1.18; In 1.07 -1.66 0.05; O -0.34 -2.60 -1.16; O -1.67 1.20 -2.10; In -2.13 -2.00 -0.38; O -0.65 2.92 0.40; In 0.25 1.36 -2.73; O 1.97 2.53 0.38; Zn -2.20 2.38 -0.61", "imaginary_wavenumber_cm⁻¹": 106}, "end": {"metals_about_the_emptied_site": "InZn2"}, "end_over_the_start_eV": {"r²SCAN": 0.55, "HSE06": 0.59, "DD-PBE0": 0.6, "HISS": 0.65, "HSE06, relaxed": 0.56}, "barrier_eV": {"r²SCAN": 0.96, "HSE06": 0.98, "DD-PBE0": 1.0, "HISS": 1.08, "HSE06, relaxed": 0.99}, "barrier's_range_across_methods": {"eV": 0.12, "percent_of_their_mean": 12}, "zero-point_change_eV": -0.02, "rates": {"100 °C": {"prefactor_THz": 6.4, "log10_of_the_rate_per_second": {"r²SCAN": -0.2, "HSE06": -0.5, "DD-PBE0": -0.7, "HISS": -1.8, "HSE06, relaxed": -0.6}, "range_in_decades": 1.6}, "250 °C": {"prefactor_THz": 6.3, "log10_of_the_rate_per_second": {"r²SCAN": 3.5, "HSE06": 3.3, "DD-PBE0": 3.2, "HISS": 2.4, "HSE06, relaxed": 3.2}, "range_in_decades": 1.2}, "400 °C": {"prefactor_THz": 6.2, "log10_of_the_rate_per_second": {"r²SCAN": 5.6, "HSE06": 5.4, "DD-PBE0": 5.3, "HISS": 4.7, "HSE06, relaxed": 5.3}, "range_in_decades": 0.9}}}, {"hop": "the vacancy moves", "saddles_on_the_way": 2, "at_the_highest": "a rearrangement on the way", "film's_change": {"furthest_move": "O by 2.54 Å", "move_over_0.5_Å": "10 O, 1 Ga, 5 Zn and 3 In", "bonds_broken": "9 In–O, 1 Ga–O and 7 Zn–O", "bonds_made": "4 In–O, 2 Ga–O and 9 Zn–O"}, "saddle": {"its_unstable_mode_moves_most": "O", "moving_O's_metals": "Ga at 1.88 Å (5 O), Zn at 1.91 Å (4 O), In at 2.63 Å (6 O)", "atoms_within_3.5_Å_of_the_moving_O_xyz": "O 0.00 0.00 0.00; Ga -0.05 1.30 1.35; Zn 1.35 0.14 -1.35; Ga 0.18 -1.76 1.90; In -2.56 -0.44 0.42; O 0.73 -0.16 2.62; O -1.77 0.64 1.97; O 1.47 2.41 0.78; O -2.17 -1.66 -1.15; O -1.33 -2.39 1.14; O 0.89 1.78 -2.50; O 3.20 0.55 -0.79; Zn -0.91 1.19 -3.03; Zn 0.93 3.13 -1.03; O 1.76 -1.23 -2.75", "imaginary_wavenumber_cm⁻¹": 139}, "end": {"metals_about_the_emptied_site": "In2Ga"}, "end_over_the_start_eV": {"r²SCAN": -0.75, "HSE06": -0.86, "DD-PBE0": -0.85, "HISS": -0.89}, "barrier_eV": {"r²SCAN": 1.05, "HSE06": 1.11, "DD-PBE0": 1.12, "HISS": 1.16, "HSE06, relaxed": 1.1}, "barrier's_range_across_methods": {"eV": 0.1, "percent_of_their_mean": 9}, "zero-point_change_eV": 0.0, "rates": {"100 °C": {"prefactor_THz": 6.2, "log10_of_the_rate_per_second": {"r²SCAN": -1.4, "HSE06": -2.2, "DD-PBE0": -2.3, "HISS": -2.8, "HSE06, relaxed": -2.1}, "range_in_decades": 1.4}, "250 °C": {"prefactor_THz": 6.5, "log10_of_the_rate_per_second": {"r²SCAN": 2.7, "HSE06": 2.1, "DD-PBE0": 2.0, "HISS": 1.7, "HSE06, relaxed": 2.2}, "range_in_decades": 1.0}, "400 °C": {"prefactor_THz": 6.7, "log10_of_the_rate_per_second": {"r²SCAN": 4.9, "HSE06": 4.5, "DD-PBE0": 4.4, "HISS": 4.2, "HSE06, relaxed": 4.6}, "range_in_decades": 0.8}}, "notes": ["At the end, relaxing in HSE06 led to another structure, with a move of 0.5 Å, so that has no value."]}], "notes": ["1 of the lowest hops didn't hold at the full cutoff."]}, {"charge": "0", "start": {"vacant_O_site_in_the_perfect_film": {"its_metals_(and_how_many_O_each_has)": "Ga at 1.86 Å (4 O), Zn at 1.98 Å (4 O), In at 2.12 Å (5 O), Zn at 2.42 Å (5 O)", "Bader_charge_e": -1.3, "electron's_potential_energy_over_the_mean_at_O_eV": -0.4}, "trapped_electrons": {"of_the_highest_filled_level": "In with 3 O has 23% (and gains 0.77 e), Zn with 3 O has 16% (and gains 0.33 e)", "closest_of_those_metals": "In–Zn at 2.75 Å, against 3.65 in the perfect film"}}, "search": "13 relaxations at neighbouring places, 22 NEBs and 25 saddles", "ionising": "It can give electrons to the conduction band. In r²SCAN the lowest such way found has its top 0.56 eV over the start. That is only an upper bound, and has no rate, since the band lies well over its true edge at this k-point. That way is lower than any hop that was found at this charge, so in r²SCAN it would probably ionise first.", "hops": [{"hop": "the vacancy moves", "saddles_on_the_way": 1, "film's_change": {"furthest_move": "O by 2.44 Å", "move_over_0.5_Å": "2 O and 1 In", "bonds_broken": "2 In–O and 2 Zn–O", "bonds_made": "3 In–O and 2 Zn–O"}, "saddle": {"its_unstable_mode_moves_most": "O", "moving_O's_metals": "Zn at 2.01 Å (4 O), In at 2.15 Å (4 O), Zn at 2.43 Å (4 O), In at 2.50 Å (4 O)", "atoms_within_3.5_Å_of_the_moving_O_xyz": "O 0.00 0.00 0.00; Zn -0.84 1.78 0.41; In -0.63 -1.94 0.68; Zn 1.36 0.67 1.90; In 1.37 0.64 -1.99; O 0.91 2.37 1.15; O 0.96 -2.84 -0.35; In -2.02 -0.62 -2.17; O -2.42 -1.83 -0.41; O 2.89 -0.27 1.42; In 2.54 -2.12 0.74", "imaginary_wavenumber_cm⁻¹": 215}, "end": {"trapped_electrons": {"of_the_highest_filled_level": "In with 3 O has 28% (and gains 0.72 e), In with 5 O has 12% (and gains 0.35 e)", "closest_of_those_metals": "In–In at 3.21 Å, against 3.66 in the perfect film"}, "metals_about_the_emptied_site": "In2Zn"}, "end_over_the_start_eV": {"r²SCAN": 0.48, "HSE06": 0.47, "DD-PBE0": 0.47, "HISS": 0.43, "HSE06, relaxed": 0.45}, "barrier_eV": {"r²SCAN": 1.33, "HSE06": 1.55, "DD-PBE0": 1.64, "HISS": 2.01}, "barrier's_range_across_methods": {"eV": 0.68, "percent_of_their_mean": 41}, "zero-point_change_eV": -0.05, "rates": {"100 °C": {"prefactor_THz": 120.0, "log10_of_the_rate_per_second": {"DD-PBE0": -8.1, "HISS": -13.1}, "range_in_decades": 5.0}, "250 °C": {"prefactor_THz": 100.0, "log10_of_the_rate_per_second": {"DD-PBE0": -1.8, "HISS": -5.3}, "range_in_decades": 3.6}, "400 °C": {"prefactor_THz": 97.0, "log10_of_the_rate_per_second": {"DD-PBE0": 1.7, "HISS": -1.0}, "range_in_decades": 2.8}}, "notes": ["At the saddle, in r²SCAN and HSE06, the highest filled level lies over the conduction edge or within 0.3 eV of it, so in a larger cell the band may take its electrons.", "At the saddle, relaxing in HSE06 led to another structure, with a move of 0.6 Å, so that has no value."]}]}], "note_on_the_runs": "A run of rough relaxations has up to four, with the time of all and the steps of the longest.", "run_times": ["rough r²SCAN relaxations of a search, in our DFT code, 7 runs (167 atoms): 56 to 554 s each on 8 vCPUs (AMD EPYC).", "rough r²SCAN bands, with their saddles and descents, in our DFT code, 52 runs (167 atoms): 179 to 1,700 s each on 8 vCPUs (AMD EPYC).", "r²SCAN saddle search and single point, in our DFT code, 4 runs (167 atoms): 201 to 298 s each on 8 vCPUs (AMD EPYC).", "single points in HSE06, DD-PBE0, HISS, with the search for lower states, in our DFT code, 7 runs (167 atoms): 41 to 109 s each on one H200.", "HSE06 saddle search and single point, in our DFT code, 3 runs (167 atoms): 27 to 68 s each on one H200.", "r²SCAN relaxation and single point, in our DFT code, 4 runs (167 atoms): 171 to 252 s each on 8 vCPUs (AMD EPYC).", "HSE06 relaxation and single point, in our DFT code, 4 runs (167 atoms): 21 to 31 s each on one H200.", "the whole cell's rough r²SCAN force constants, by finite differences, in our DFT code, 6 runs (167 atoms): 165 to 212 s each on one H200."]}